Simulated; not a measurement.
{"material": "amorphous As₁₂Ge₆Te₅₀.₈Se₃₁.₂", "family": "chalcogenide glasses", "design": {"Ge": 6, "As": 12, "Sb": 0, "Si": 0, "Ga": 0, "chalcogens": {"Te": 62, "Se": 38}}, "nominal_atomic_percent": {"As": 12, "Ge": 6, "Te": 50.84, "Se": 31.16}, "method": "One small cell of this glass, which a learned potential quenched from the melt. r²SCAN-D3 in the DFT code relaxed the atoms without spin, in a cell whose volume the potential had set, and HSE06 was run on the result. A gap lies between a cell's highest filled and lowest empty levels at Γ. The gap without tail states leaves about four orbitals per hundred atoms out of each band. The formation energy is from the elements' crystals, with no correction. The quench is many orders of magnitude faster than any real melt's, and the glass has no hydrogen or pores, so a deposited film may be denser or lighter. This composition may crystallise or unmix when it is really melted. In tests r²SCAN-D3 lowered the potential's resting cells by 20 to 75 meV/atom, so the potential's structures are approximate.", "check_against_measurements": "None of these values has been checked against measurements.", "atoms_in_the_cell": {"As": 10, "Ge": 5, "Se": 25, "Te": 41}, "shows_crystalline_order": false, "formation_energy_ev_per_atom": 0.049, "r2scan_gap_ev": 0.536, "r2scan_gap_without_tail_states_ev": 1.118, "hse06_gap_ev": 0.813, "hse06_gap_without_tail_states_ev": 1.514, "relaxation": {"converged": true, "steps": 23, "energy_change_ev": -2.79, "largest_force_left_ev_per_angstrom": 0.054}, "structure_from_the_learned_potential": {"cubic_cell_side_angstrom": 13.99, "positions_angstrom": {"As": [[4.839, 4.271, 6.006], [0.088, 10.411, 1.078], [12.689, 12.986, 8.926], [6.902, 4.474, 4.574], [1.089, 8.099, 0.646], [9.064, 12.424, 8.71], [10.519, 5.156, 8.942], [1.113, 0.108, 1.454], [5.409, 13.025, 0.745], [7.795, 6.886, 12.241]], "Ge": [[10.475, 11.651, 5.512], [11.705, 9.382, 3.342], [3.189, 3.471, 4.331], [12.189, 6.052, 2.24], [12.861, 12.477, 12.384]], "Se": [[6.588, 4.913, 12.949], [3.453, 9.437, 3.523], [5.406, 11.748, 12.688], [3.237, 8.784, 13.889], [11.42, 10.601, 11.977], [13.018, 4.896, 0.318], [11.42, 8.146, 1.369], [7.448, 0.234, 8.78], [5.29, 2.008, 6.723], [8.342, 12.051, 6.441], [3.987, 1.65, 2.986], [13.854, 10.348, 3.466], [11.72, 10.057, 6.785], [9.941, 6.05, 12.998], [7.7, 6.376, 5.852], [4.381, 8.956, 7.146], [11.435, 8.164, 5.377], [10.146, 5.19, 3.144], [8.543, 8.513, 8.507], [9.966, 10.979, 3.302], [0.942, 13.788, 8.444], [12.323, 0.277, 10.928], [6.495, 11.218, 1.958], [7.364, 8.396, 0.108], [5.088, 8.26, 10.845]], "Te": [[11.381, 0.849, 7.537], [8.889, 13.441, 12.422], [2.454, 3.535, 13.69], [2.419, 5.488, 2.766], [10.817, 3.11, 4.448], [12.02, 13.717, 5.14], [3.49, 1.97, 8.579], [12.614, 13.298, 0.905], [7.566, 0.708, 0.456], [8.324, 2.617, 5.797], [12.257, 5.103, 6.965], [13.979, 7.101, 8.001], [13.864, 7.579, 12.325], [1.85, 5.435, 9.116], [0.857, 9.358, 10.438], [7.126, 4.288, 9.237], [7.554, 8.193, 4.077], [4.723, 3.594, 10.499], [4.872, 3.051, 1.016], [5.139, 7.007, 8.632], [13.719, 2.503, 3.282], [0.332, 3.153, 9.669], [4.532, 11.658, 8.834], [1.878, 0.88, 13.028], [6.525, 6.804, 1.923], [9.073, 3.705, 13.578], [1.158, 2.458, 5.617], [3.868, 6.675, 12.516], [10.62, 7.687, 9.735], [7.682, 10.446, 9.931], [12.097, 4.255, 10.869], [2.025, 11.65, 7.589], [2.356, 11.741, 1.314], [11.703, 2.69, 0.462], [0.069, 6.352, 4.051], [1.328, 11.715, 11.879], [3.679, 7.4, 5.112], [9.668, 11.097, 13.744], [8.464, 2.006, 10.312], [4.579, 13.471, 10.985], [5.216, 11.179, 4.171]]}}, "structure_relaxed_by_dft": {"cubic_cell_side_angstrom": 13.99, "positions_angstrom": {"As": [[5.007, 3.982, 5.985], [0.113, 10.527, 1.365], [12.698, 13.042, 8.86], [6.959, 4.238, 4.474], [1.224, 8.291, 0.922], [9.123, 12.33, 8.65], [10.675, 5.247, 9.06], [0.625, 0.344, 1.108], [5.108, 13.164, 0.698], [7.932, 6.855, 12.238]], "Ge": [[10.318, 11.676, 5.494], [11.649, 9.278, 3.524], [3.245, 3.487, 4.264], [12.295, 5.94, 2.448], [12.862, 12.451, 12.37]], "Se": [[6.641, 4.934, 12.801], [3.132, 10.021, 4.251], [5.014, 11.829, 12.746], [3.341, 8.768, 13.953], [11.362, 10.631, 11.916], [13.207, 4.915, 0.513], [11.595, 8.069, 1.519], [7.714, 0.238, 8.72], [5.34, 1.68, 6.586], [8.2, 11.756, 6.506], [4.054, 1.922, 2.644], [13.718, 10.361, 3.769], [11.767, 10.167, 6.693], [10.093, 5.811, 12.885], [7.395, 6.235, 5.761], [5.276, 8.985, 7.13], [11.12, 8.184, 5.582], [10.108, 5.219, 3.061], [8.613, 8.573, 8.531], [9.88, 10.874, 3.305], [0.885, 13.511, 7.915], [12.471, 0.311, 10.907], [6.116, 11.289, 1.839], [7.442, 8.396, 0.093], [5.322, 7.861, 11.032]], "Te": [[11.52, 0.973, 7.516], [8.369, 13.42, 12.189], [2.581, 3.524, 13.005], [2.414, 5.617, 2.86], [10.345, 2.68, 3.426], [11.813, 13.752, 5.075], [3.698, 1.791, 8.529], [12.066, 13.289, 0.735], [7.444, 0.663, 0.404], [8.566, 2.506, 5.602], [12.451, 5.029, 7.116], [0.135, 6.982, 8.024], [13.857, 7.557, 12.684], [2.085, 5.358, 9.254], [0.294, 9.498, 10.61], [7.476, 4.074, 9.108], [8.037, 8.016, 4.049], [5.082, 3.614, 10.388], [4.724, 3.646, 0.883], [5.124, 6.892, 8.722], [13.908, 2.055, 3.068], [0.387, 3.193, 9.885], [4.442, 11.447, 9.035], [2.305, 0.772, 12.928], [6.085, 7.57, 2.093], [8.983, 3.59, 13.58], [1.413, 2.036, 5.388], [2.871, 7.077, 11.959], [10.841, 7.797, 9.6], [7.736, 10.415, 10.03], [12.226, 4.468, 11.084], [1.806, 11.147, 8.078], [1.988, 12.26, 1.969], [11.876, 2.734, 0.35], [0.147, 6.202, 4.329], [1.285, 11.475, 12.262], [4.023, 7.772, 5.169], [9.71, 11.468, 13.696], [8.743, 1.99, 10.45], [4.532, 13.631, 10.853], [5.183, 11.51, 4.183]]}}, "run_times": ["a learned potential's quench at 0.5 K/ps in LAMMPS, 4 melts to a run, 4 runs (398 to 401 atoms): 5,544 to 5,718 s each on 4 vCPUs (AMD EPYC).", "a learned potential's quench of 6 small cells in LAMMPS (81 atoms): 272 s on 4 vCPUs (AMD EPYC).", "r²SCAN-D3 relaxation, 6 runs (81 to 83 atoms): 279 to 557 s each on 16 vCPUs (AMD EPYC, Intel Xeon).", "r²SCAN-D3 single point, 6 runs (81 to 83 atoms): 13 to 54 s each on 16 vCPUs (AMD EPYC, Intel Xeon).", "HSE06 single point, 6 runs (81 to 83 atoms): 34 to 136 s each on 16 vCPUs (AMD EPYC, Intel Xeon)."]}